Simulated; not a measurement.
{"material": "Pm-3n V₃Si(100) on I4/mmm CsAuCl₃(001)", "family": "metals on semiconductors and insulators", "design": {"substrate": "CsAuCl3", "film": "V3Si", "fit": 1}, "method": "One abrupt interface between two stoichiometric slabs in vacuum, at 0 K, with the film strained to the substrate. Indices are on the axes of each space group's standard setting. Each crystal was relaxed beforehand in r²SCAN+rVV10 in VASP. The learned potential PET-MAD ranked its faces and endings, and with D3 chose the arrangement, and but for magnetic metals and some other magnets set the film's thinning and inner displacements and each slab's far face, which DFT holds as they are. r²SCAN+rVV10 in our DFT code (PAW, 480 eV, dipole correction) relaxed up to 6 Å on each side of the interface, and the same atoms of each slab alone, for up to three pairs of endings. The values are those of the pair with the highest work of separation less the cost of its two cuts, which is the potential's less what the bare slabs gain in DFT. Band edges are those of the unstrained bulk crystals in HSE06, plus any spin–orbit shift from r²SCAN in VASP, lined up by the atoms' potentials in each slab's middle, and followed to the interface along any field there.", "check_against_measurements": {"summary": "The barriers were compared with published measurements on 249 pairs, whatever face was measured and with a pair's two barriers related by its measured gap, and were 0.45 eV off for electrons and 0.53 for holes (root mean square), with the largest misses on wide gaps. Their differences between two substrates under one metal beat predicting none, though for electrons only narrowly without the gaps of over 5 eV, but those between two metals on one substrate didn't: they were 0.44 eV off against 0.38, though 70% of those measured at 0.2 eV or more had the right sign. The works were compared with those of 62 pairs, mostly from liquid drops on ceramics or glass and then raised by 28% (the median by which the solid metals' calculated surface energies exceed their liquids' measured surface tensions), and were 0.76 J/m² too high on average, most of all on nitrides, SiC and diamond, and their differences were worse than predicting none (1.04 against 0.54 J/m²). The dipole is unchecked. Where two metals' barriers were calculated to differ by 0.65 eV or more, the measured difference was typically a third of that, so a ranking of metals is the calculation's, and may not hold in real contacts. The 25 electron barriers that were calculated at 0.6 eV or less, with 1.5 eV or more for holes, were 0.5 eV too low on average. About a fifth of the library was added after this comparison: most of its magnets, ordered alloys and semimetals, every crystal of over 24 atoms, and those with Pr, Nd or a noble gas. Eleven electron barriers with those metals, seven of them Cr's, were then 0.77 eV off, or 0.43 without Cr on BN, which was 2.2 eV too low. Three more were stopped unfinished.", "properties": {"electron barrier": {"bar": "missed, with an error in a change of substrate of 0.63 eV, against a bar of 0.40 and 1.31 for predicting no change", "least_change_taken_as_resolved": "0.65 eV"}, "hole barrier": {"bar": "missed, with an error in a change of substrate of 0.80 eV, against a bar of 0.40 and 1.71 for predicting no change", "least_change_taken_as_resolved": "0.8 eV"}}, "failed": {"a barrier's change between two metals on one substrate": "an error of 0.44 eV, against a bar of 0.40 and 0.38 for predicting no change", "work of separation": "an error in a change of 1.04 J/m², against a bar of 0.45 and 0.54 for predicting no change"}}, "known_limit": "Against measurements of liquid metals on crystals with a gap, this method's works of separation did worse than predicting no change. They are those of ideal, clean faces, and can be many times the measured ones, above all on diamond, SiC and nitrides. Our DFT code often warns that a k-mesh, which is shifted off Γ, lacks the crystal's symmetry. For 107 bulk crystals with that warning, the HSE06 gaps were within 0.1 eV of VASP's. Its effect on the slabs is untested.", "warnings": ["V₃Si is taken to have no magnetic order, and so has no spin here, whether or not r²SCAN would give it a moment.", "Nothing tests how far the two crystals would react in time, or whether this interface could be grown. Other faces, endings or oxygen contents can give very different values."], "caution": "Some of these results are doubtful; see the notes after them.", "substrate": {"formula": "CsAuCl3", "space_group": "I4/mmm", "lattice_lengths_A": [7.327, 7.327, 10.779], "face": "(001)", "cells_in_the_ending": 1, "outer_planes_before_relaxing": "Cs, Cl at 0.4 Å, Au₂Cl₄ at 2.7 Å (the cut goes through a plane of Cs₂, and leaves it partly filled, with Cs)", "on_the_relaxed_bare_face": "each element's outermost atom lies at a depth of 0.0 Å for Cl, 0.2 Å for Cs and 2.3 Å for Au", "hse06_gap_eV": 0.84, "r2scan_rvv10_gap_without_spin_orbit_coupling_eV": 0.47, "spin_orbit_coupling_included": true, "bare_ionisation_energy_eV": 5.02, "bare_electron_affinity_eV": 4.18}, "film": {"formula": "V3Si", "space_group": "Pm-3n", "lattice_lengths_A": [4.673, 4.673, 4.673], "face": "(100)", "cells_in_the_ending": 1, "outer_planes_before_relaxing": "V₂Si, V at 1.2 Å, V₂Si at 2.3 Å", "on_the_relaxed_bare_face": "each element's outermost atom lies at a depth of 0.0 Å for Si and 0.1 Å for V", "note": "The lattice lengths are the unstrained crystal's, and the bare levels the strained film's.", "bare_work_function_eV": 4.25}, "fit": "5 cells of V₃Si(100) on 2 of CsAuCl₃(001), with [02-1] along [110], in 107.4 Å² and 200 atoms; the film is strained by −0.9% and −0.9% in the plane and +0.8% along its normal", "values": {"electron_barrier_eV": 0.5, "hole_barrier_eV": 0.34, "work_of_separation_J_per_m2": 1.57, "shortest_distance_across_A": 2.32, "interface_dipole_eV": -0.43}, "standard_errors": {}, "definitions": {"electron_barrier_eV": "The substrate's conduction edge less the Fermi level.", "hole_barrier_eV": "The Fermi level less the substrate's valence edge.", "work_of_separation_J_per_m2": "The energy to part the interface into two relaxed slabs, with the film still strained.", "shortest_distance_across_A": "The shortest distance between an atom of the substrate and one of the film.", "interface_dipole_eV": "How far joining raises the film's levels against the substrate's, from where a common vacuum level puts them."}, "search": ["the learned potential PET-MAD, with D3's dispersion, relaxed 32 placings of 2 pairs of endings, and has a work of separation of 0.61 J/m² for this one", "CsAuCl₃ ends, before relaxing and in one cell of its face, in Cs, Cl at 0.4 Å, Au₂Cl₄ at 2.7 Å (the cut goes through a plane of Cs₂, and leaves it partly filled, with Cs)", "V₃Si ends, before relaxing and in one cell of its face, in V₂Si, V at 1.2 Å, V₂Si at 2.3 Å"], "other_endings": [], "bonding": "shortest distance across 2.32 Å (V–Cl, the film's atom first); contacts within 1.17 times their covalent radii and 0.7 Å of both atoms' shortest: V–Cl 7.5 per nm² at 2.32–2.41 Å, Si–Au 0.9 per nm² at 2.53 Å, V–Au 2.8 per nm² at 2.57–2.92 Å, V–Cs 0.9 per nm² at 3.64 Å", "structure": {"cell_A": [[7.327, 7.327, 0.0], [-7.327, 7.327, 0.0], [0.0, 0.0, 53.76]], "symbols": "Cs Cl Au Au Cl Cl Cl Cl Cl Cs Cs Cl Au Au Cl Cl Cl Cl Cl Cs Cs Cl Au Au Cl Cl Cl Cl Cl Cs Cs Cl Au Au Cl Cl Cl Cl Cl Cs Cs Cl Au Au Cl Cl Cl Cl Cl Cs Cs Cl Au Au Cl Cl Cl Cl Cl Cs Cs Cl Au Au Cl Cl Cl Cl Cl Cs Cs Cl Au Au Cl Cl Cl Cl Cl Cs Cs Cl Au Au Cl Cl Cl Cl Cl Cs Cs Cl Au Au Cl Cl Cl Cl Cl Cs V V V Si V V V Si V V V Si V V V Si V V V Si V V V Si V V V Si V V V Si V V V Si V V V Si V V V Si V V V Si V V V Si V V V Si V V V Si V V V Si V V V Si V V V Si V V V Si V V V Si V V V Si V V V Si V V V Si V V V Si V V V Si", "substrate_atoms": 100, "positions_from_the_learned_potential_A": [[-3.65, 7.32, 7.53], [-7.32, 7.33, 7.31], [-7.32, 7.33, 9.63], [-3.66, 10.99, 9.76], [-2.0, 12.65, 9.78], [-5.32, 9.33, 9.77], [2.0, 5.32, 9.77], [-2.0, 9.33, 9.77], [-7.32, 7.32, 11.95], [0.0, 3.66, 12.42], [-3.66, 7.32, 12.48], [3.66, 3.66, 12.82], [3.66, 3.66, 15.13], [0.0, 0.0, 15.13], [1.66, 1.66, 15.13], [5.66, 5.66, 15.13], [-1.66, 8.99, 15.13], [1.66, 5.66, 15.13], [3.66, 3.66, 17.45], [-3.66, 7.33, 17.83], [0.0, 3.66, 17.83], [7.33, 7.33, 18.21], [0.0, 0.0, 20.52], [3.66, 3.66, 20.52], [5.33, 5.33, 20.52], [2.0, 2.0, 20.52], [2.0, 5.33, 20.52], [-2.0, 9.33, 20.52], [0.0, 0.0, 22.84], [0.0, 3.66, 23.22], [-3.66, 7.33, 23.22], [3.66, 3.66, 23.6], [3.66, 3.66, 25.91], [0.0, 0.0, 25.91], [1.66, 1.66, 25.91], [5.66, 5.66, 25.91], [-1.66, 8.99, 25.91], [1.66, 5.66, 25.91], [3.66, 3.66, 28.23], [-3.66, 7.31, 28.46], [0.0, 3.6, 28.53], [7.23, 7.28, 29.19], [0.05, 0.21, 31.53], [-3.48, 10.97, 31.37], [-1.86, 12.67, 31.72], [-5.14, 9.3, 31.05], [2.03, 5.2, 31.16], [-1.72, 9.36, 31.35], [0.47, 1.05, 33.94], [-3.53, 7.29, 33.03], [3.67, 7.32, 7.53], [0.0, 7.33, 7.31], [0.01, 7.33, 9.63], [-3.66, 3.66, 9.76], [-2.0, 5.32, 9.78], [2.01, 9.33, 9.77], [2.0, 12.64, 9.77], [-2.0, 2.0, 9.77], [0.01, 7.32, 11.95], [0.0, 10.98, 12.42], [3.67, 7.32, 12.48], [3.66, 10.99, 12.82], [-3.66, 3.66, 15.13], [0.0, 7.33, 15.13], [1.66, 8.99, 15.13], [-1.66, 5.66, 15.13], [5.66, 8.99, 15.13], [1.66, 12.99, 15.13], [-3.66, 3.66, 17.45], [3.66, 7.33, 17.83], [0.0, 10.99, 17.83], [-0.0, 7.33, 18.21], [0.0, 7.33, 20.52], [-3.66, 3.66, 20.52], [-2.0, 5.33, 20.52], [2.0, 9.33, 20.52], [-5.33, 5.33, 20.52], [5.33, 9.33, 20.52], [0.0, 7.33, 22.84], [0.0, 10.99, 23.22], [3.66, 7.33, 23.22], [3.66, 10.99, 23.6], [-3.66, 3.66, 25.91], [0.0, 7.33, 25.91], [1.66, 8.99, 25.91], [-1.66, 5.66, 25.91], [-1.66, 1.66, 25.91], [-5.66, 5.66, 25.91], [-3.66, 3.66, 28.23], [3.65, 7.32, 28.5], [-0.03, 11.03, 28.56], [0.0, 7.29, 29.06], [-0.01, 7.06, 31.39], [3.51, 10.97, 31.23], [-2.05, 5.21, 31.08], [1.75, 9.41, 31.12], [1.85, 12.69, 31.32], [5.24, 9.29, 31.19], [-0.17, 6.22, 33.84], [3.29, 7.45, 33.09], [-3.11, 4.75, 46.45], [2.44, 10.22, 45.31], [4.52, 9.52, 45.3], [-5.31, 5.48, 45.34], [-3.11, 4.74, 44.28], [1.65, 11.7, 43.01], [0.92, 9.5, 43.01], [3.48, 9.87, 42.99], [-3.11, 4.74, 41.84], [2.38, 10.24, 40.69], [4.59, 9.5, 40.69], [-5.31, 5.48, 40.69], [-3.1, 4.76, 39.49], [1.65, 11.7, 38.37], [0.93, 9.52, 38.4], [3.48, 9.87, 38.42], [-3.1, 4.79, 37.08], [2.52, 10.2, 36.14], [4.43, 9.56, 36.12], [-5.31, 5.47, 36.08], [1.28, 3.28, 46.45], [-0.49, 1.42, 45.31], [-5.73, 8.06, 45.3], [-0.91, 4.01, 45.34], [1.28, 3.28, 44.28], [-1.28, 2.91, 43.01], [5.31, 8.04, 43.01], [0.55, 1.08, 42.99], [1.29, 3.28, 41.84], [-0.54, 1.44, 40.67], [-5.68, 8.04, 40.67], [-0.91, 4.01, 40.69], [1.28, 3.27, 39.47], [-1.3, 2.91, 38.39], [5.3, 8.05, 38.39], [0.54, 1.1, 38.33], [1.29, 3.29, 37.05], [-0.6, 1.45, 36.06], [-5.71, 8.03, 36.05], [-0.94, 3.98, 36.14], [2.75, 7.68, 46.45], [0.98, 5.82, 45.31], [3.06, 5.13, 45.3], [0.55, 8.41, 45.34], [2.75, 7.67, 44.28], [0.19, 7.31, 43.01], [-0.55, 5.11, 43.01], [2.02, 5.47, 42.99], [2.75, 7.67, 41.84], [0.93, 5.84, 40.67], [3.12, 5.1, 40.67], [0.55, 8.4, 40.69], [2.75, 7.65, 39.5], [0.19, 7.3, 38.38], [-0.54, 5.11, 38.38], [2.01, 5.46, 38.36], [2.74, 7.62, 37.1], [0.94, 5.84, 36.04], [3.16, 5.07, 36.2], [0.59, 8.46, 36.15], [-0.18, 13.54, 46.45], [-1.95, 11.68, 45.31], [0.13, 10.99, 45.3], [4.95, 6.94, 45.34], [-0.18, 13.53, 44.28], [4.58, 5.84, 43.01], [-3.48, 10.97, 43.01], [-0.91, 11.34, 42.99], [-0.18, 13.53, 41.84], [-2.01, 11.7, 40.69], [0.19, 10.97, 40.69], [4.95, 6.94, 40.69], [-0.17, 13.55, 39.48], [4.59, 5.82, 38.39], [-3.46, 10.96, 38.35], [-0.91, 11.33, 38.4], [-0.17, 13.57, 37.1], [-1.8, 11.63, 36.03], [0.05, 11.02, 36.11], [4.95, 6.93, 36.13], [-1.65, 9.14, 46.45], [-3.42, 7.29, 45.31], [-1.34, 6.59, 45.3], [-3.84, 9.87, 45.34], [-1.65, 9.14, 44.28], [-4.21, 8.77, 43.01], [-4.94, 6.57, 43.01], [-2.38, 6.94, 42.99], [-1.64, 9.14, 41.84], [-3.47, 7.31, 40.67], [-1.28, 6.57, 40.67], [-3.84, 9.87, 40.68], [-1.64, 9.12, 39.49], [-4.22, 8.77, 38.36], [-4.95, 6.59, 38.37], [-2.37, 6.94, 38.36], [-1.65, 9.09, 37.07], [-3.5, 7.31, 36.18], [-1.23, 6.57, 36.08], [-3.83, 9.86, 36.05]], "relaxed_positions_A": [[-3.65, 7.32, 7.53], [-7.32, 7.33, 7.31], [-7.32, 7.33, 9.63], [-3.66, 10.99, 9.76], [-2.0, 12.65, 9.78], [-5.32, 9.33, 9.77], [2.0, 5.32, 9.77], [-2.0, 9.33, 9.77], [-7.32, 7.32, 11.95], [0.0, 3.66, 12.42], [-3.66, 7.32, 12.48], [3.66, 3.66, 12.82], [3.66, 3.66, 15.13], [0.0, 0.0, 15.13], [1.66, 1.66, 15.13], [5.66, 5.66, 15.13], [-1.66, 8.99, 15.13], [1.66, 5.66, 15.13], [3.66, 3.66, 17.45], [-3.66, 7.33, 17.83], [0.0, 3.66, 17.83], [7.33, 7.33, 18.21], [0.0, 0.0, 20.52], [3.66, 3.66, 20.52], [5.33, 5.33, 20.52], [2.0, 2.0, 20.52], [2.0, 5.33, 20.52], [-2.0, 9.33, 20.52], [0.0, 0.0, 22.84], [0.0, 3.66, 23.22], [-3.66, 7.33, 23.22], [3.66, 3.66, 23.6], [3.66, 3.66, 25.91], [0.0, 0.0, 25.91], [1.66, 1.66, 25.91], [5.66, 5.66, 25.91], [-1.66, 8.99, 25.91], [1.66, 5.66, 25.91], [3.66, 3.66, 28.23], [-3.51, 7.27, 28.42], [-0.03, 3.63, 28.65], [7.46, 7.19, 28.8], [0.03, -0.23, 31.39], [-5.39, 10.88, 34.56], [-0.95, 11.21, 34.11], [-5.51, 10.65, 32.18], [2.07, 7.5, 32.04], [-1.83, 9.62, 30.92], [0.38, 0.9, 34.14], [-3.65, 7.65, 32.71], [3.67, 7.32, 7.53], [0.0, 7.33, 7.31], [0.01, 7.33, 9.63], [-3.66, 3.66, 9.76], [-2.0, 5.32, 9.78], [2.01, 9.33, 9.77], [2.0, 12.64, 9.77], [-2.0, 2.0, 9.77], [0.01, 7.32, 11.95], [0.0, 10.98, 12.42], [3.67, 7.32, 12.48], [3.66, 10.99, 12.82], [-3.66, 3.66, 15.13], [0.0, 7.33, 15.13], [1.66, 8.99, 15.13], [-1.66, 5.66, 15.13], [5.66, 8.99, 15.13], [1.66, 12.99, 15.13], [-3.66, 3.66, 17.45], [3.66, 7.33, 17.83], [0.0, 10.99, 17.83], [0.0, 7.33, 18.21], [0.0, 7.33, 20.52], [-3.66, 3.66, 20.52], [-2.0, 5.33, 20.52], [2.0, 9.33, 20.52], [-5.33, 5.33, 20.52], [5.33, 9.33, 20.52], [0.0, 7.33, 22.84], [0.0, 10.99, 23.22], [3.66, 7.33, 23.22], [3.66, 10.99, 23.6], [-3.66, 3.66, 25.91], [0.0, 7.33, 25.91], [1.66, 8.99, 25.91], [-1.66, 5.66, 25.91], [-1.66, 1.66, 25.91], [-5.66, 5.66, 25.91], [-3.66, 3.66, 28.23], [3.57, 7.49, 28.4], [0.12, 10.95, 28.4], [0.1, 7.25, 28.85], [0.11, 8.5, 31.47], [4.44, 11.21, 32.62], [-1.9, 5.3, 31.14], [3.4, 9.72, 34.07], [1.5, 12.65, 31.68], [5.66, 8.7, 31.35], [-0.41, 6.19, 34.11], [4.42, 5.34, 31.65], [-3.18, 4.67, 46.62], [2.38, 10.14, 45.48], [4.46, 9.45, 45.48], [-5.37, 5.4, 45.52], [-3.17, 4.67, 44.45], [1.59, 11.62, 43.18], [0.86, 9.43, 43.18], [3.42, 9.79, 43.16], [-3.17, 4.66, 42.01], [2.33, 10.17, 40.83], [4.51, 9.42, 40.83], [-5.37, 5.4, 40.85], [-3.17, 4.66, 39.67], [1.59, 11.65, 38.51], [0.86, 9.41, 38.54], [3.42, 9.79, 38.5], [-3.18, 4.67, 37.21], [2.33, 10.17, 36.18], [4.5, 9.44, 36.16], [-5.36, 5.41, 36.24], [1.22, 3.21, 46.62], [-0.55, 1.35, 45.48], [-5.8, 7.98, 45.48], [-0.98, 3.93, 45.52], [1.22, 3.2, 44.45], [-1.34, 2.83, 43.18], [5.25, 7.96, 43.18], [0.49, 1.0, 43.16], [1.22, 3.2, 42.01], [-0.6, 1.38, 40.84], [-5.74, 7.95, 40.83], [-0.97, 3.94, 40.86], [1.22, 3.2, 39.65], [-1.35, 2.85, 38.54], [5.25, 7.94, 38.51], [0.48, 1.01, 38.49], [1.22, 3.22, 37.18], [-0.65, 1.35, 36.19], [-5.79, 7.94, 36.16], [-1.02, 3.9, 36.32], [2.68, 7.6, 46.62], [0.92, 5.74, 45.48], [3.0, 5.05, 45.48], [0.49, 8.33, 45.52], [2.69, 7.6, 44.45], [0.12, 7.23, 43.18], [-0.61, 5.03, 43.18], [1.95, 5.4, 43.16], [2.69, 7.59, 42.01], [0.87, 5.77, 40.82], [3.05, 5.02, 40.84], [0.49, 8.33, 40.85], [2.69, 7.6, 39.66], [0.12, 7.24, 38.51], [-0.59, 5.02, 38.52], [1.95, 5.4, 38.5], [2.68, 7.58, 37.19], [0.84, 5.77, 36.12], [3.09, 5.07, 36.28], [0.51, 8.37, 36.31], [-0.25, 13.46, 46.62], [-2.01, 11.6, 45.48], [0.07, 10.91, 45.48], [4.88, 6.87, 45.52], [-0.24, 13.46, 44.45], [4.52, 5.76, 43.18], [-3.54, 10.89, 43.18], [-0.98, 11.26, 43.16], [-0.24, 13.46, 42.01], [-2.07, 11.64, 40.82], [0.12, 10.88, 40.83], [4.89, 6.86, 40.85], [-0.24, 13.46, 39.65], [4.51, 5.78, 38.51], [-3.54, 10.88, 38.49], [-0.97, 11.26, 38.49], [-0.24, 13.45, 37.24], [-2.04, 11.64, 36.15], [0.14, 10.91, 36.17], [4.88, 6.86, 36.25], [-1.71, 9.07, 46.62], [-3.48, 7.21, 45.48], [-1.4, 6.52, 45.48], [-3.91, 9.8, 45.52], [-1.71, 9.06, 44.45], [-4.27, 8.69, 43.18], [-5.0, 6.5, 43.18], [-2.44, 6.86, 43.16], [-1.71, 9.06, 42.01], [-3.53, 7.25, 40.85], [-1.35, 6.49, 40.83], [-3.91, 9.8, 40.84], [-1.7, 9.07, 39.66], [-4.28, 8.71, 38.5], [-5.0, 6.49, 38.5], [-2.43, 6.87, 38.55], [-1.7, 9.06, 37.21], [-3.53, 7.22, 36.33], [-1.35, 6.51, 36.2], [-3.88, 9.75, 36.24]], "largest_force_eV_per_A": 0.069}, "notes_on_the_results": {"warnings": ["CsAuCl₃'s bare levels, and so the dipole, are those of its partly filled plane, and may be far from a real surface's. So may the line-up, where the crystals hardly bond.", "The joined cell has rearranged, moving an atom of Au in CsAuCl₃ by 3.7 Å, and another search could end elsewhere.", "The crystals have begun to react or mix, and the values include that. These atoms have lost at least half of their shortest bonds to their own crystal, and are bonded to the other: 1 Au of CsAuCl₃ (from Cl to Si) and 2 Cl of CsAuCl₃ (from Au to V)."]}, "run_times": ["structure search with the learned potential PET-MAD and D3 (200 atoms): 691 s on 16 vCPUs (Intel Xeon).", "r²SCAN+rVV10 potentials and edges of a bulk crystal in our DFT code (10 atoms): 8 s on 16 vCPUs (AMD EPYC).", "HSE06 band edges of a bulk crystal in our DFT code (10 atoms): 12 s on 16 vCPUs (AMD EPYC).", "r²SCAN+rVV10 relaxation of a slab in our DFT code, 4 runs (100 to 200 atoms): 86 to 2,925 s each on 16 vCPUs (Intel Xeon).", "r²SCAN+rVV10 single point of a slab in our DFT code (200 atoms): 567 s on 60 vCPUs (Intel Xeon).", "r²SCAN+rVV10 single point of a slab in our DFT code, 2 runs (100 atoms): 117 to 240 s each on 16 vCPUs (AMD EPYC)."]}